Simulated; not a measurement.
{"material": "Cm ScAl₃N₄(010) [wurtzite (11-20)] on Cmc2₁ Ca₃Ti₂O₇(110)", "family": "junctions of semiconductors and insulators", "design": {"substrate": "Ca3Ti2O7", "film": "ScAl3N4", "fit": 1}, "method": "One abrupt interface between two stoichiometric slabs in vacuum, at 0 K, with the film strained to the substrate. Indices are on the axes of each space group's standard setting. Each crystal was relaxed beforehand in r²SCAN+rVV10 in VASP. The learned potential PET-MAD ranked its faces and endings, and with D3 chose the arrangement, and but for magnetic metals and some other magnets set the film's thinning and inner displacements and each slab's far face, which DFT holds as they are. r²SCAN+rVV10 in our DFT code (PAW, 480 eV, dipole correction) relaxed up to 6 Å on each side of the interface, and the same atoms of each slab alone, for up to three pairs of endings. The values are those of the pair with the highest work of separation less the cost of its two cuts, which is the potential's less what the bare slabs gain in DFT. Band edges are those of the unstrained bulk crystals in HSE06, plus any spin–orbit shift from r²SCAN in VASP, lined up by the atoms' potentials in each slab's middle, and followed to the interface along any field there.", "check_against_measurements": {"summary": "The valence offsets were compared with published measurements on 103 pairs, whatever face was measured, and the conduction offsets on 40, many of them derived from measured gaps. They were 0.91 and 0.93 eV off (root mean square). Half of the valence offsets were within 0.38 eV, but 19 missed by over 1 eV, and the worst by 3.9 eV. Sorted afterwards, those with a face that is said to be made neutral by a partly filled plane, or with a warning of a field, did no better than predicting no change, and those with a gap of over 6 eV were about 1.2 eV off. The work and the dipole are unchecked. About a fifth of the library was added after this comparison: most of its magnets, ordered alloys and semimetals, every crystal of over 24 atoms, and those with Pr, Nd or a noble gas.", "properties": {"valence offset": {"bar": "missed, with a mean error in a change of 0.92 eV, against a bar of 0.35 and 1.76 for predicting no change", "least_change_taken_as_resolved": "0.95 eV"}, "conduction offset": {"bar": "missed, with a mean error in a change of 0.70 eV, against a bar of 0.35 and 1.42 for predicting no change", "least_change_taken_as_resolved": "0.95 eV"}}}, "known_limit": "Our DFT code often warns that a k-mesh, which is shifted off Γ, lacks the crystal's symmetry. For 107 bulk crystals with that warning, the HSE06 gaps were within 0.1 eV of VASP's. Its effect on the slabs is untested.", "warnings": ["ScAl₃N₄ is a small ordered cell, which stands for a crystal whose mixed atoms are usually disordered. Its gap and band edges may differ from a random one's by a few tenths of an eV.", "Nothing tests how far the two crystals would react in time, or whether this interface could be grown. Other faces, endings or oxygen contents can give very different values."], "caution": "Some of these results are doubtful; see the notes after them.", "substrate": {"formula": "Ca3Ti2O7", "space_group": "Cmc2_1", "lattice_lengths_A": [19.41, 5.4, 5.436], "face": "(110)", "cells_in_the_ending": 1, "outer_planes_before_relaxing": "O, CaO at 0.9 Å, TiO₂ at 1.2 Å, Ca at 1.7 Å (the cut goes through a plane of CaO₂, and leaves it partly filled, with O)", "on_the_relaxed_bare_face": "each element's outermost atom lies at a depth of 0.0 Å for O, 0.5 Å for Ca and 0.9 Å for Ti", "hse06_gap_eV": 4.03, "r2scan_rvv10_gap_without_spin_orbit_coupling_eV": 2.87, "spin_orbit_coupling_included": false, "bare_ionisation_energy_eV": 6.86, "bare_electron_affinity_eV": 2.82}, "film": {"formula": "ScAl3N4", "space_group": "Cm", "lattice_lengths_A": [11.554, 3.202, 5.592], "face": "(010)", "cells_in_the_ending": 1, "outer_planes_before_relaxing": "ScAl₃N₄, ScAl₃N₄ at 1.6 Å", "on_the_relaxed_bare_face": "each element's outermost atom lies at a depth of 0.0 Å for Sc, 0.1 Å for N and 0.4 Å for Al", "note": "The lattice lengths are the unstrained crystal's, and the bare levels the strained film's.", "hse06_gap_eV": 5.04, "r2scan_rvv10_gap_without_spin_orbit_coupling_eV": 4.23, "spin_orbit_coupling_included": false, "bare_ionisation_energy_eV": 6.0, "bare_electron_affinity_eV": 0.96}, "fit": "1 cell of ScAl₃N₄(010) on 1 of Ca₃Ti₂O₇(110), with [001] along [001], in 54.8 Å² and 192 atoms; the film is strained by −0.4% and −2.8% in the plane and +1.5% along its normal", "values": {"valence_offset_eV": 1.48, "conduction_offset_eV": 2.49, "work_of_separation_J_per_m2": 2.49, "shortest_distance_across_A": 1.77, "interface_dipole_eV": 0.62, "alignment": "staggered (type II), with the lower conduction edge in Ca₃Ti₂O₇ and the higher valence edge in ScAl₃N₄"}, "standard_errors": {}, "definitions": {"valence_offset_eV": "The film's valence edge less the substrate's.", "conduction_offset_eV": "The film's conduction edge less the substrate's.", "work_of_separation_J_per_m2": "The energy to part the interface into two relaxed slabs, with the film still strained.", "shortest_distance_across_A": "The shortest distance between an atom of the substrate and one of the film.", "interface_dipole_eV": "How far joining raises the film's levels against the substrate's, from where a common vacuum level puts them."}, "search": ["the learned potential PET-MAD, with D3's dispersion, relaxed 32 placings, and has a work of separation of 2.61 J/m² for this one", "Ca₃Ti₂O₇ ends, before relaxing and in one cell of its face, in O, CaO at 0.9 Å, TiO₂ at 1.2 Å, Ca at 1.7 Å (the cut goes through a plane of CaO₂, and leaves it partly filled, with O)", "ScAl₃N₄ ends, before relaxing and in one cell of its face, in ScAl₃N₄, ScAl₃N₄ at 1.6 Å", "ScAl₃N₄'s indices are on its ordered cell's axes, and its (010) is the (11-20) face of its parent wurtzite"], "other_endings": [], "bonding": "shortest distance across 1.77 Å (Al–O, the film's atom first); contacts within 1.17 times their covalent radii and 0.7 Å of both atoms' shortest: Al–O 5.5 per nm² at 1.77–1.89 Å, N–Ti 1.8 per nm² at 1.87 Å, Sc–O 1.8 per nm² at 2.12 Å, N–Ca 3.7 per nm² at 2.27–2.49 Å", "structure": {"cell_A": [[5.436, 0.0, 0.0], [0.0, 10.074, 0.0], [0.0, 0.0, 53.76]], "symbols": "O Ca O Ti O O Ca Ti O Ca O O O O Ca O Ti Ca O O Ti O O Ca Ca O O Ti O O Ca Ti O Ca O O O O Ca O Ti Ca O O Ti O O Ca Ca O O Ti O O Ca Ti O Ca O O O O Ca O Ti Ca O O Ti O O Ca Ca O O Ti O O Ca Ti O Ca O O O O Ca O Ti Ca O O Ti O Ca O Sc Al Al Al N N N N Sc Al Al Al N N N N Sc Al Al Al N N N N Sc Al Al Al N N N N Sc Al Al Al N N N N Sc Al Al Al N N N N Sc Al Al Al N N N N Sc Al Al Al N N N N Sc Al Al Al N N N N Sc Al Al Al N N N N Sc Al Al Al N N N N Sc Al Al Al N N N N", "substrate_atoms": 96, "positions_from_the_learned_potential_A": [[0.67, 6.78, 6.91], [4.97, 8.64, 7.42], [2.7, 8.67, 7.38], [2.2, 6.96, 7.82], [0.71, 3.11, 7.96], [2.76, 5.07, 7.82], [5.05, 5.19, 8.19], [2.2, 3.51, 8.83], [4.13, 7.17, 9.03], [5.0, 1.82, 9.44], [1.42, 7.28, 9.46], [5.38, 9.63, 9.41], [2.66, 1.77, 9.49], [4.1, 4.01, 9.93], [2.33, 9.5, 9.67], [1.4, 4.24, 10.31], [5.17, 7.89, 10.41], [2.71, 6.07, 10.96], [5.12, 6.19, 11.34], [3.68, 8.54, 11.4], [5.16, 4.23, 11.44], [5.38, 2.29, 11.64], [0.96, 8.61, 11.84], [2.32, 2.56, 11.83], [5.03, 0.26, 12.59], [3.67, 4.31, 12.61], [2.61, 0.53, 12.82], [2.49, 8.68, 13.01], [0.95, 4.42, 13.01], [2.43, 6.72, 13.16], [5.43, 6.82, 13.55], [2.49, 4.96, 14.04], [4.09, 8.7, 14.19], [5.03, 3.32, 14.55], [1.37, 8.81, 14.59], [5.33, 1.07, 14.78], [2.61, 3.21, 14.88], [4.09, 5.55, 15.07], [2.31, 0.96, 15.11], [1.37, 5.66, 15.47], [5.21, 9.4, 15.61], [2.71, 7.53, 16.11], [5.15, 7.64, 16.5], [3.67, 9.93, 16.65], [5.21, 5.68, 16.65], [5.33, 3.76, 16.83], [0.95, 10.05, 17.05], [2.31, 4.02, 17.06], [5.03, 1.71, 17.8], [3.67, 5.76, 17.81], [2.61, 1.98, 18.03], [2.49, 0.05, 18.21], [0.95, 5.87, 18.21], [2.43, 8.16, 18.36], [5.43, 8.27, 18.75], [2.49, 6.4, 19.25], [4.09, 0.07, 19.39], [5.03, 4.77, 19.75], [1.37, 0.18, 19.79], [5.33, 2.52, 19.98], [2.61, 4.66, 20.08], [4.09, 7.0, 20.27], [2.31, 2.41, 20.31], [1.37, 7.11, 20.67], [5.21, 0.77, 20.82], [2.71, 8.98, 21.31], [5.15, 9.09, 21.7], [3.67, 1.31, 21.85], [5.21, 7.13, 21.85], [5.33, 5.2, 22.03], [0.94, 1.43, 22.28], [2.31, 5.47, 22.23], [4.98, 3.12, 22.98], [3.62, 7.24, 22.93], [2.65, 3.4, 23.17], [2.41, 1.48, 23.44], [0.91, 7.37, 23.4], [2.42, 9.62, 23.55], [5.4, 9.69, 23.95], [2.53, 7.88, 24.37], [4.09, 1.48, 24.72], [5.08, 6.19, 24.93], [1.36, 1.66, 25.0], [5.32, 3.91, 25.24], [2.56, 6.04, 25.06], [4.08, 8.35, 25.4], [2.2, 3.87, 25.29], [1.34, 8.55, 25.87], [4.93, 2.34, 26.15], [2.62, 0.43, 26.59], [5.32, 0.63, 27.2], [3.32, 2.78, 26.91], [5.3, 8.56, 27.12], [5.1, 6.46, 27.18], [2.76, 6.84, 27.15], [3.61, 8.74, 27.96], [5.0, 8.69, 46.85], [3.24, 6.43, 46.27], [4.7, 3.84, 46.41], [3.31, 1.27, 46.36], [3.06, 8.18, 46.59], [4.86, 5.65, 46.48], [3.16, 3.02, 46.78], [4.94, 0.55, 46.49], [2.16, 3.68, 45.14], [0.36, 1.22, 45.0], [2.2, 8.8, 45.05], [0.39, 6.25, 44.99], [0.21, 3.12, 45.0], [2.19, 0.67, 44.98], [0.47, 8.11, 45.12], [2.19, 5.75, 44.94], [4.93, 8.75, 43.44], [3.05, 6.33, 43.34], [4.86, 3.75, 43.38], [3.09, 1.22, 43.35], [2.95, 8.23, 43.39], [4.88, 5.71, 43.37], [3.13, 3.08, 43.44], [4.92, 0.75, 43.36], [2.19, 3.73, 41.77], [0.33, 1.3, 41.77], [2.15, 8.79, 41.77], [0.35, 6.25, 41.77], [0.22, 3.2, 41.77], [2.15, 0.67, 41.77], [0.44, 8.11, 41.77], [2.19, 5.8, 41.77], [4.91, 8.77, 40.14], [3.04, 6.33, 40.14], [4.87, 3.75, 40.14], [3.07, 1.22, 40.14], [2.94, 8.23, 40.14], [4.87, 5.71, 40.14], [3.16, 3.07, 40.15], [4.91, 0.77, 40.14], [2.19, 3.73, 38.52], [0.33, 1.3, 38.52], [2.15, 8.79, 38.52], [0.35, 6.25, 38.52], [0.22, 3.2, 38.52], [2.15, 0.67, 38.52], [0.44, 8.11, 38.52], [2.19, 5.8, 38.52], [4.91, 8.77, 36.9], [3.04, 6.33, 36.9], [4.87, 3.75, 36.9], [3.07, 1.22, 36.9], [2.94, 8.23, 36.9], [4.87, 5.71, 36.9], [3.16, 3.07, 36.9], [4.91, 0.77, 36.9], [2.19, 3.73, 35.27], [0.33, 1.3, 35.27], [2.15, 8.79, 35.27], [0.35, 6.25, 35.27], [0.22, 3.2, 35.27], [2.15, 0.67, 35.27], [0.44, 8.11, 35.27], [2.19, 5.8, 35.27], [4.91, 8.76, 33.63], [3.05, 6.32, 33.66], [4.88, 3.75, 33.63], [3.08, 1.23, 33.68], [2.96, 8.21, 33.7], [4.88, 5.71, 33.64], [3.16, 3.08, 33.64], [4.92, 0.76, 33.66], [2.21, 3.72, 31.99], [0.34, 1.28, 32.04], [2.16, 8.79, 32.11], [0.37, 6.25, 32.03], [0.24, 3.18, 31.99], [2.17, 0.67, 32.09], [0.44, 8.11, 31.98], [2.2, 5.77, 32.07], [4.96, 8.69, 30.3], [3.04, 6.25, 30.44], [4.95, 3.75, 30.3], [3.11, 1.26, 30.5], [3.02, 8.15, 30.6], [4.9, 5.73, 30.37], [3.22, 3.1, 30.37], [4.9, 0.69, 30.45], [2.31, 3.51, 28.63], [0.37, 1.28, 28.9], [2.33, 9.02, 29.15], [0.44, 6.18, 28.81], [0.3, 3.12, 28.67], [2.13, 0.75, 29.0], [0.79, 8.14, 28.68], [2.17, 5.57, 28.92]], "relaxed_positions_A": [[0.67, 6.78, 6.91], [4.97, 8.64, 7.42], [2.7, 8.67, 7.38], [2.2, 6.96, 7.82], [0.71, 3.11, 7.96], [2.76, 5.07, 7.82], [5.05, 5.19, 8.19], [2.2, 3.51, 8.83], [4.13, 7.17, 9.03], [5.0, 1.82, 9.44], [1.42, 7.28, 9.46], [5.38, 9.63, 9.41], [2.66, 1.77, 9.49], [4.1, 4.01, 9.93], [2.33, 9.5, 9.67], [1.4, 4.24, 10.31], [5.17, 7.89, 10.41], [2.71, 6.07, 10.96], [5.12, 6.19, 11.34], [3.68, 8.54, 11.4], [5.16, 4.23, 11.44], [5.38, 2.29, 11.64], [0.96, 8.61, 11.84], [2.32, 2.56, 11.83], [5.03, 0.26, 12.59], [3.67, 4.31, 12.61], [2.61, 0.53, 12.82], [2.49, 8.68, 13.01], [0.95, 4.42, 13.01], [2.43, 6.72, 13.16], [5.43, 6.82, 13.55], [2.49, 4.96, 14.04], [4.09, 8.7, 14.19], [5.03, 3.32, 14.55], [1.37, 8.81, 14.59], [5.33, 1.07, 14.78], [2.61, 3.21, 14.88], [4.09, 5.55, 15.07], [2.31, 0.96, 15.11], [1.37, 5.66, 15.47], [5.21, 9.4, 15.61], [2.71, 7.53, 16.11], [5.15, 7.64, 16.5], [3.67, 9.93, 16.65], [5.21, 5.68, 16.65], [5.33, 3.76, 16.83], [0.95, 10.05, 17.05], [2.31, 4.02, 17.06], [5.03, 1.71, 17.8], [3.67, 5.76, 17.81], [2.61, 1.98, 18.03], [2.49, 0.05, 18.21], [0.95, 5.87, 18.21], [2.43, 8.16, 18.36], [5.43, 8.27, 18.75], [2.49, 6.4, 19.25], [4.09, 0.07, 19.39], [5.03, 4.77, 19.75], [1.37, 0.18, 19.79], [5.33, 2.52, 19.98], [2.61, 4.66, 20.08], [4.09, 7.0, 20.27], [2.31, 2.41, 20.31], [1.37, 7.11, 20.67], [5.21, 0.77, 20.82], [2.71, 8.98, 21.31], [5.15, 9.09, 21.7], [3.67, 1.31, 21.85], [5.21, 7.13, 21.85], [5.33, 5.2, 22.03], [0.94, 1.42, 22.27], [2.31, 5.48, 22.25], [4.99, 3.12, 22.99], [3.62, 7.25, 22.93], [2.64, 3.4, 23.16], [2.42, 1.48, 23.44], [0.9, 7.37, 23.4], [2.43, 9.62, 23.55], [5.4, 9.69, 23.95], [2.52, 7.89, 24.38], [4.09, 1.49, 24.71], [5.08, 6.18, 24.93], [1.36, 1.67, 24.99], [5.32, 3.91, 25.23], [2.56, 6.04, 25.05], [4.08, 8.35, 25.41], [2.21, 3.87, 25.29], [1.34, 8.55, 25.86], [4.93, 2.34, 26.16], [2.62, 0.43, 26.59], [5.32, 0.62, 27.2], [3.32, 2.77, 26.9], [5.3, 8.55, 27.12], [5.1, 6.47, 27.18], [2.76, 6.86, 27.15], [3.62, 8.74, 27.98], [5.0, 8.69, 46.87], [3.23, 6.43, 46.29], [4.69, 3.85, 46.43], [3.31, 1.28, 46.38], [3.05, 8.19, 46.61], [4.85, 5.65, 46.5], [3.15, 3.02, 46.8], [4.93, 0.56, 46.51], [2.15, 3.68, 45.16], [0.35, 1.22, 45.02], [2.19, 8.8, 45.07], [0.38, 6.26, 45.01], [0.2, 3.13, 45.02], [2.18, 0.68, 45.0], [0.46, 8.12, 45.14], [2.18, 5.75, 44.95], [4.93, 8.76, 43.46], [3.05, 6.33, 43.36], [4.85, 3.76, 43.4], [3.09, 1.22, 43.37], [2.95, 8.23, 43.41], [4.87, 5.71, 43.39], [3.12, 3.09, 43.46], [4.92, 0.75, 43.38], [2.19, 3.74, 41.79], [0.32, 1.3, 41.79], [2.14, 8.79, 41.79], [0.34, 6.26, 41.79], [0.21, 3.2, 41.79], [2.15, 0.68, 41.79], [0.43, 8.11, 41.79], [2.19, 5.81, 41.79], [4.9, 8.77, 40.16], [3.04, 6.34, 40.16], [4.86, 3.76, 40.16], [3.06, 1.22, 40.16], [2.93, 8.24, 40.16], [4.86, 5.71, 40.16], [3.15, 3.08, 40.16], [4.9, 0.77, 40.16], [2.19, 3.74, 38.54], [0.32, 1.3, 38.54], [2.14, 8.79, 38.54], [0.34, 6.26, 38.54], [0.21, 3.2, 38.54], [2.15, 0.68, 38.54], [0.43, 8.11, 38.54], [2.19, 5.81, 38.54], [4.9, 8.77, 36.92], [3.04, 6.34, 36.91], [4.86, 3.76, 36.92], [3.06, 1.22, 36.91], [2.93, 8.24, 36.91], [4.86, 5.71, 36.91], [3.15, 3.08, 36.92], [4.9, 0.77, 36.91], [2.19, 3.74, 35.29], [0.32, 1.3, 35.29], [2.14, 8.79, 35.29], [0.34, 6.26, 35.29], [0.21, 3.2, 35.29], [2.15, 0.68, 35.29], [0.43, 8.11, 35.29], [2.19, 5.81, 35.29], [4.91, 8.75, 33.64], [3.04, 6.32, 33.68], [4.87, 3.77, 33.64], [3.08, 1.23, 33.7], [2.94, 8.22, 33.71], [4.88, 5.72, 33.65], [3.16, 3.09, 33.66], [4.91, 0.75, 33.68], [2.21, 3.71, 32.0], [0.33, 1.28, 32.06], [2.16, 8.81, 32.12], [0.37, 6.25, 32.04], [0.23, 3.18, 32.0], [2.16, 0.68, 32.1], [0.44, 8.12, 31.98], [2.19, 5.77, 32.08], [4.95, 8.68, 30.29], [3.03, 6.25, 30.45], [4.95, 3.76, 30.31], [3.11, 1.26, 30.51], [3.01, 8.16, 30.61], [4.89, 5.74, 30.38], [3.22, 3.1, 30.38], [4.9, 0.67, 30.46], [2.33, 3.5, 28.63], [0.37, 1.28, 28.91], [2.33, 9.03, 29.16], [0.44, 6.18, 28.81], [0.3, 3.12, 28.68], [2.13, 0.76, 29.0], [0.81, 8.13, 28.68], [2.17, 5.56, 28.92]], "largest_force_eV_per_A": 0.01}, "notes_on_the_results": {"warnings": ["Ca₃Ti₂O₇'s bare levels, and so the dipole, are those of its partly filled plane, and may be far from a real surface's. So may the line-up, where the crystals hardly bond."]}, "run_times": ["structure search with the learned potential PET-MAD and D3 (192 atoms): 608 s on 16 vCPUs (AMD EPYC).", "r²SCAN+rVV10 potentials and edges of a bulk crystal in our DFT code, 2 runs (8 to 24 atoms): 4 to 9 s each on 16 vCPUs (AMD EPYC).", "HSE06 band edges of a bulk crystal in our DFT code (24 atoms): 19 s on 60 vCPUs (AMD EPYC).", "HSE06 band edges of a bulk crystal in our DFT code (8 atoms): 8 s on 16 vCPUs (AMD EPYC).", "r²SCAN+rVV10 relaxation of a slab in our DFT code, 3 runs (96 to 192 atoms): 72 to 537 s each on 16 vCPUs (Intel Xeon).", "r²SCAN+rVV10 single point of a slab in our DFT code, 3 runs (96 to 192 atoms): 26 to 360 s each on 16 vCPUs (Intel Xeon)."]}